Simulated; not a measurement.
{"reaction": "Pt(acac)2 + AlH3 → PtH(acac) + AlH2(acac)", "what": "Exchange of ligands in the gas: acac on Pt changes places with H on the Al of AlH3.", "abbreviations": {"acac": "acetylacetonate, C5H7O2"}, "about": "One reaction of two uncharged molecules in the gas. The first is a precursor for atomic layer or chemical vapour deposition, a fragment of one or the product of its earlier exchanges, and the other a co-reactant, etchant, by-product or radical that it may meet. Such reactions run where doses overlap, and are only analogues of those on a surface. The reaction was listed by rule, so the same pair may react faster in another way, and its molecules may never have been made. Each is taken as a monomer, though some, such as BH3 and many of Al's, dimerise. Formulas show which atoms are joined, and no multiple bonds.", "method": {"program": "PySCF 2.15.1, in Gaussian basis sets with density fitting. Elements beyond Kr have scalar-relativistic core potentials, and lighter ones no relativity.", "search": "The learned potential OrbMol-v2 searched each molecule's shapes, conformers and spins. It sought the path from random guesses with the bonds half made, and by drawing the free molecules together, and followed each saddle down on both sides. Isomers of one complex are taken to interconvert freely.", "structures": "The lowest few forms of each molecule and the lowest path's saddles were relaxed in ωB97X-D3(BJ), in def2-TZVP with def2-SVP on C and H. So were that path's intermediates, and the reactants' complex and the deepest one where the potential binds them by over 34 kJ/mol, in one whole spin. That functional also gave the harmonic vibrations (by finite differences), the dipoles, the Mayer bond orders and the Hirshfeld charges, whose free atoms are spherical, spin-restricted Hartree–Fock ones.", "energies": "Single points on those structures in def2-TZVPD, with no counterpoise correction. ωB97M-V is the main method, and each molecule has the spin that is lowest in it. Open shells are unrestricted, and so is a singlet saddle, pair's complex or molecule with a partly filled d shell, where ωB97X-D3(BJ) finds that lower. Those states were tested for stability only in that functional, from which the others start. The d⁰ molecules of Cr, Ru and Os were tested too, unless a doubt says otherwise, but are taken as open shells only where all four functionals prefer that by 8 kJ/mol or more, since exact exchange favours it. Other singlet molecules are restricted and untested. r²SCAN has no exact exchange, and usually puts barriers too low. Spin–orbit coupling is left out, but for the levels of free O, OH and halogen atoms, which are from separate first-order PBE0 runs in our DFT code.", "thermal_terms": "Ideal gases at 1 bar, of rigid rotors with unscaled harmonic vibrations, each in one conformer. The entropy of modes under about 100 cm⁻¹ is damped by Grimme's formula. All the methods share these terms.", "rates": "Transition-state theory from the free reactants over each saddle, with Eckart's tunnelling. That is in series with their meeting, as hard spheres 5 Å across, and with the products' parting, by detailed balance with such a meeting (or for a single product, with its falling apart at kT/h). They're forward rates, in the limit of high pressure, with any complex in a steady state. An error of 10 kJ/mol changes one eightfold at 300 °C. The shared entropies' error can be tenfold too, and isn't in the spread."}, "known_errors": ["Against measurements on small molecules, ωB97M-V missed three of our five marks. Its reaction enthalpies are off by 7 kJ/mol on average (8%) in 27 cases with no transition metal, which passed, and by 20 (24%) in 14 with one, which missed. Its 16 rates of abstraction are off threefold on average, which passed. Its 12 other rates are off twentyfold, and their changes between like cases by 106%, which missed. The worst are its only two of transition metals: Ti(NMe2)4 with NH3 is ten million times too slow, for no known reason, and Fe(CO)4 with H2, which changes spin, 20,000 times too fast. Its 20 activation energies are off by 7 kJ/mol (42%), which missed. In that order CCSD(T), which lacks that Ti case, is off by 6%, 16%, elevenfold, eightfold and 21%. Four more cases have no calculated rate. Nearly all the rates are of silanes and germanes, and none is of Mo, W, Ru, Rh or Ir, nor of an exchange between centres, a silylation, an addition to an oxo or a transfer of O.", "In 47 random cases with a rate, most of them small, a separate search from other random starts gave one over ten times higher in 1 (2%), by 300,000 times, and over ten times lower in 2.", "DFT refines only the potential's lowest saddle for a stage, unless that fails. "], "molecules": {"Pt(acac)2": {"spin": "singlet", "reacting_bonds": ["Pt–O 1.99 Å, order 0.60; summed over that group's 2 donor atoms, 1.21"], "charges_e": ["Pt +0.34"], "dipole_D": 0.0, "symmetry_number": 4}, "AlH3": {"spin": "singlet", "reacting_bonds": ["Al–H 1.59 Å, order 0.95"], "charges_e": ["Al +0.49"], "dipole_D": 0.0, "symmetry_number": 6}, "PtH(acac)": {"spin": "singlet", "reacting_bonds": ["Pt–H 1.54 Å, order 0.98"], "charges_e": ["Pt +0.15"], "dipole_D": 2.88, "symmetry_number": 1}, "AlH2(acac)": {"spin": "singlet", "reacting_bonds": ["Al–O 1.84 Å, order 0.69; summed over that group's 2 donor atoms, 1.38"], "charges_e": ["Al +0.41"], "dipole_D": 5.37, "symmetry_number": 2}}, "reaction_enthalpy_at_298_K_kJ_mol": {"ωB97M-V": -101.6, "PW6B95-D3(BJ)": -99.4, "PBE0-D3(BJ)": -94.2, "r²SCAN-D4": -83.9, "range": "17.7 kJ/mol, 19% of their mean size", "signs": "agree"}, "of_which_zero_point_kJ_mol": 3.4, "reaction_entropy_at_298_K_J_mol_K": 69.3, "ωB97M-V_reaction_free_energy_at_1_bar_kJ_mol": {"100 °C": -127.6, "200 °C": -134.8, "300 °C": -142.0, "400 °C": -149.3}, "paths": [{"whole_spin": "singlet", "tries": 368, "path": "The lowest found. A lower one may exist.", "stages": [{"imaginary_mode_cm-1": "301i", "enthalpy_over_the_free_reactants_at_298_K_kJ_mol": {"ωB97M-V": -25.2, "PBE0-D3(BJ)": -23.7, "r²SCAN-D4": -27.6, "range": "3.9 kJ/mol, 15% of their mean size", "signs": "agree"}, "of_which_zero_point_kJ_mol": 6.4, "entropy_at_298_K_J_mol_K": -144.0, "parting": ["Pt–O 2.00 Å, order 0.54; summed over that group's 2 donor atoms, 0.73", "Al–H 1.65 Å, order 0.76"], "forming": ["Pt–H 2.08 Å, order 0.20", "Al–O 1.89 Å, order 0.53"], "other_bonds_between_the_two": ["Pt–Al 2.93 Å, order 0.14"], "charge_on_the_first_reactants_atoms_e": 0.28, "structure_Å": "Pt 0.00 0.00 0.00; C 2.69 0.62 3.58; H 3.68 0.20 3.81; H 2.77 1.71 3.42; H 2.02 0.47 4.45; C 2.06 -0.01 2.38; O 0.91 0.52 2.04; C 2.66 -1.07 1.74; H 3.61 -1.41 2.15; C 2.16 -1.86 0.65; C 2.92 -3.12 0.32; H 2.53 -3.57 -0.60; H 3.99 -2.90 0.21; H 2.82 -3.84 1.15; O 1.15 -1.64 -0.06; C -2.34 3.47 -0.69; H -3.16 3.21 0.00; H -2.74 3.93 -1.59; H -1.69 4.19 -0.16; C -1.54 2.22 -0.98; O -1.08 1.65 0.06; C -1.38 1.80 -2.31; H -1.86 2.40 -3.08; C -0.65 0.67 -2.74; C -0.56 0.36 -4.21; H -0.96 -0.65 -4.39; H 0.50 0.35 -4.51; H -1.11 1.08 -4.83; O -0.03 -0.15 -2.00; Al -0.73 -0.01 2.84; H -0.26 -1.08 3.95; H -1.29 -0.73 1.47; H -1.53 1.27 3.32"}]}], "rates": {"°C": [100, 200, 300, 400], "log10_rate_constant_cm3_per_molecule_and_s": {"ωB97M-V": [-10.5, -11.0, -11.4, -11.6], "PBE0-D3(BJ)": [-10.7, -11.2, -11.5, -11.7], "r²SCAN-D4": [-10.2, -10.8, -11.2, -11.4], "range": [0.5, 0.4, 0.3, 0.3]}, "ωB97M-V_log10_chance_per_collision": [-1.1, -1.7, -2.1, -2.4], "ωB97M-V_limited_at_300_°C_by": "a saddle", "ωB97M-V_tunnelling_factor_at_the_highest_saddle": [1.0, 1.0, 1.0, 1.0]}, "doubts": ["Some of these results are doubtful; see the notes after them."], "notes_on_the_results": {"doubts": ["The singlet saddle didn't converge in PW6B95-D3(BJ).", "Only one of the two searches found the lowest saddle, and it found no other near it. So this pair's saddles are easily missed, and a far lower one may exist.", "Its highest saddle lies below the free reactants in electronic energy, where transition-state theory overstates the rate. No barrier was sought on the way into the complex before it."]}, "run_times": ["search over shapes, conformers and spins, with the learned potential OrbMol-v2 (29 atoms): 145 s on 16 vCPUs (AMD EPYC).", "ωB97X-D3(BJ) relaxations and vibrations, and single points in four functionals, in PySCF (29 atoms): 3,255 s on 16 vCPUs (AMD EPYC).", "search over shapes, conformers and spins, with the learned potential OrbMol-v2, 3 runs (4 to 17 atoms): 13 to 78 s each on 4 vCPUs (AMD EPYC, Intel Xeon).", "ωB97X-D3(BJ) relaxations and vibrations, and single points in four functionals, in PySCF (4 atoms): 15 s on 4 vCPUs (AMD EPYC).", "ωB97X-D3(BJ) relaxations and vibrations, and single points in four functionals, in PySCF, 2 runs (16 to 17 atoms): 460 to 1,470 s each on 8 vCPUs (AMD EPYC).", "search for a reaction's path, with the learned potential OrbMol-v2, 2 runs (33 atoms): 1,901 to 3,950 s each on 16 vCPUs (AMD EPYC).", "ωB97X-D3(BJ) saddle search and vibrations, and single points in four functionals, in PySCF, 2 runs (33 atoms): 4,174 to 14,864 s each on 32 vCPUs (AMD EPYC).", "ωB97X-D3(BJ) relaxation of a complex, in PySCF (33 atoms): 2,655 s on 32 vCPUs (AMD EPYC).", "ωB97X-D3(BJ) relaxation of a complex, its vibrations, and single points in four functionals, in PySCF, 2 runs (33 atoms): 3,800 to 6,443 s each on 32 vCPUs (Intel Xeon)."]}